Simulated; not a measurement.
{"property": "how strain changes a point defect's energies", "host": "zinc-blende GaP", "formula": "GaP", "defect": "Cd on a site of Ga paired with S on a site of P", "symbol": "Cd_Ga–S_P", "method": "Plane-wave PAW DFT, in a supercell of 256 sites with one k-point away from Γ, Gaussian smearing of 0.01 eV and no symmetry, at 0 K and without vibrations, dispersion or spin–orbit coupling. Each charge starts from its own lowest site, structure and spin, which a search of many sites, rebonded shapes and random moves had found in r²SCAN and HSE06, without strain and with an older build. HSE06 relaxed the atoms to 0.005 eV/Å without strain, and to 0.01 at each strain of the series. DD-r²SCAN and r²SCAN each moved the atoms again, without strain. Each method has its own lattice and elastic constants, and its cutoff's middle is 390 eV in HSE06, 450 eV in DD-r²SCAN and 450 eV in r²SCAN. DD-r²SCAN is a dielectric-dependent global hybrid on r²SCAN, whose 10.7% of exact exchange is the inverse of r²SCAN's optical permittivity. G₀W₀ gives only the slope of the host's gap, on r²SCAN's orbitals and lattice and among 6×6×6 k-points. Each relaxed cell was searched for lower electronic states. A strained one starts from the unstrained structure and magnetic order, so another form may come lower under strain. Dipoles come from the stress less the perfect supercell's, averaged over the defect's own symmetry.", "known_error": "Against measurements, and as a share of their mean size, HSE06 missed the volumes of 12 dopants in Si, Ge, GaAs and diamond by 20% on average, the pressure shifts of 16 levels in Si, Ge, GaAs and InP by 19%, and the traceless dipoles of 6 defects in Si and diamond by 26%, with every clear sign right. Most of those levels' shifts are largely the band's own. No other host was checked, and so no oxide or nitride.", "definitions": "Strain and stress are positive in tension. The conventional cell's a lies along x and its b in the plane of x and y, and tensors are listed as xx, yy, zz, yz, xz and xy. The elastic dipole is minus the formation energy's slope in the strain, with the atoms' chemical potentials fixed. The relaxation volume is that energy's slope in the pressure, where 1 Å³ is 6.24 meV/GPa. It's the crystal's change of volume at a fixed number of sites. An atom's listed neighbours are only its nearest, and may leave out bonds that are over about a tenth longer. Under biaxial strain the crystal is a film on the named plane with a free face, and under uniaxial stress a bar along the named direction with free sides, both by linear elasticity. Slopes are for the printed orientation under each equivalent plane or direction. The series takes at each sign the one that lowers the energy most, as if the defect could turn.", "notes": [], "host_crystal": {"space_group": "F-43m", "a_b_c_Å": {"HSE06": [5.465, 5.465, 5.465], "DD-r²SCAN": [5.444, 5.444, 5.444], "r²SCAN": [5.452, 5.452, 5.452]}, "volume_per_atom_Å3": {"HSE06": 20.4, "DD-r²SCAN": 20.17, "r²SCAN": 20.26}, "bulk_modulus_GPa": {"HSE06": 88, "DD-r²SCAN": 91, "r²SCAN": 88}, "elastic_constants_in_HSE06_GPa": {"C11": 142, "C12": 61, "C44": 72}, "band_gap_eV": {"HSE06": 2.27, "DD-r²SCAN": 2.35, "r²SCAN": 1.85}, "gap_under_pressure_meV_per_GPa": {"HSE06": -20.1, "DD-r²SCAN": -17.8, "r²SCAN": -19.1, "G₀W₀": -13.3}}, "states": [{"charge": 0, "net_spin_μB": 0, "structure_in_HSE06": {"point_group_within_0.04_Å": "3m", "in_words": "One Cd has 3 P at 2.48 Å and 1 S at 2.62 Å, and lies on a site of Ga, which in the perfect crystal has 4 neighbours at a mean 2.37 Å. One S has 3 Ga at 2.40 Å and 1 Cd at 2.62 Å, and lies 0.19 Å from a site of P, which in the perfect crystal has 4 neighbours at a mean 2.37 Å.", "nearest_atoms_Å": ["Cd -0.76 0.76 -0.76", "S 0.76 -0.76 0.76", "Ga -0.74 -2.08 2.08", "Ga 2.08 0.74 2.08", "Ga 2.08 -2.08 -0.74", "P -2.16 -0.74 -2.16", "P 0.74 2.16 -2.16", "P -2.16 2.16 0.74"]}, "Bader_charges_and_volumes_in_HSE06": "Cd +0.65 e and 20.4 Å³; S -0.99 e and 26.4 Å³; the perfect host's Ga +0.97 e and 14.6 Å³; the perfect host's P -0.97 e and 26.2 Å³", "elastic_dipole_eV": {"HSE06": [5.1, 5.1, 5.1, 0.3, -0.3, 0.3], "DD-r²SCAN": [5.3, 5.3, 5.3, 0.3, -0.3, 0.3], "r²SCAN": [5.2, 5.2, 5.2, 0.3, -0.3, 0.3]}, "relaxation_volume_Å3": {"HSE06": 9.3, "DD-r²SCAN": 9.3, "r²SCAN": 9.5}, "slopes_of_the_formation_energy": {"meV_per_%_of_biaxial_strain": {"(0 0 1), (0 1 0), (1 0 0)": {"HSE06": -58, "DD-r²SCAN": -60, "r²SCAN": -59}}, "meV_per_%_of_strain_under_uniaxial_stress": {"[1 1 0], [1 0 -1], [0 1 1]": {"HSE06": -31, "DD-r²SCAN": -33, "r²SCAN": -33}, "[1 -1 0], [0 1 -1], [1 0 1]": {"HSE06": -26, "DD-r²SCAN": -26, "r²SCAN": -26}}}}], "agreement_of_the_methods": "Each of the defect's volumes and slopes has 3 methods. Of the 4 that aren't close to zero, they agree on every sign, and their range is a median 3% of the largest size.", "series_in_HSE06": {"hydrostatic_pressure": {"volume_change_%": [-1.5, 0.0, 1.5], "pressure_GPa": [1.36, 0.0, -1.27], "band_gap_eV": [2.246, 2.271, 2.295], "charge_0": {"change_in_formation_energy_meV": [77, 0, -76], "mean_distance_from_Cd_to_its_3_nearest_P_Å": [2.472, 2.483, 2.495], "mean_distance_from_S_to_its_3_nearest_Ga_Å": [2.382, 2.395, 2.408]}}, "biaxial_strain_on_(0 0 1)_unless_another_is_named": {"strain_%": [-2.0, -1.0, 0.0, 1.0, 2.0], "stress_GPa": [-3.21, -1.55, 0.0, 1.46, 2.82], "volume_change_per_unit_strain": 1.14, "band_gap_eV": [2.046, 2.16, 2.271, 2.114, 1.959], "charge_0": {"change_in_formation_energy_meV": [107, 56, 0, -61, -126], "mean_distance_from_Cd_to_its_3_nearest_P_Å": [2.467, 2.475, 2.483, 2.492, 2.501], "mean_distance_from_S_to_its_3_nearest_Ga_Å": [2.376, 2.385, 2.395, 2.405, 2.415]}}, "uniaxial_stress_along_[1 1 0]_unless_another_is_named": {"strain_%": [-1.0, 0.0, 1.0], "stress_GPa": [-1.5, 0.0, 1.44], "volume_change_per_unit_strain": 0.56, "band_gap_eV": [2.175, 2.271, 2.183], "charge_0": {"direction": ["[1 -1 0]", null, "[1 1 0]"], "change_in_formation_energy_meV": [24, 0, -33], "mean_distance_from_Cd_to_its_3_nearest_P_Å": [2.48, 2.483, 2.489], "mean_distance_from_S_to_its_3_nearest_Ga_Å": [2.392, 2.395, 2.402]}}}, "run_times": ["HSE06 relaxation and search for lower states of the perfect supercell, in the DFT code (256 atoms): 56 s on one H200.", "HSE06 relaxation and search for lower states, in the DFT code (256 atoms): 81 s on one H100.", "HSE06 relaxations and searches for lower states under strain of the perfect supercell, in the DFT code, 3 runs (256 atoms): 96 to 100 s each on one H200.", "HSE06 relaxations and searches for lower states under strain of the perfect supercell, in the DFT code (256 atoms): 179 s on one H100.", "HSE06 relaxations and searches for lower states under strain, in the DFT code (256 atoms): 448 s on one H100.", "DD-r²SCAN relaxation and search for lower states of the perfect supercell, in the DFT code (256 atoms): 72 s on one H100.", "DD-r²SCAN relaxation and search for lower states, in the DFT code (256 atoms): 83 s on one H100.", "r²SCAN relaxation and search for lower states of the perfect supercell, in the DFT code (256 atoms): 176 s on 32 vCPUs (AMD EPYC).", "r²SCAN relaxation and search for lower states, in the DFT code (256 atoms): 279 s on 32 vCPUs (AMD EPYC 9755)."]}